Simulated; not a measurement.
{"formula": "FePd6Pt2", "space_group": "P4_2/mnm", "property": "plasma frequency and Fermi velocity", "method": {"name": "r²SCAN", "program": "The DFT code and BoltzTraP2 26.3.1", "known_error": "In our tests on 28 metals, its plasma frequencies missed the measured ones by 13% in the median and were mostly too high, most of all in the magnets Fe and FeSn, at 1.7 and 2.6 times the measured."}, "notes": ["BoltzTraP2 interpolated the bands from 1326 irreducible k-points. The sums over the Fermi surface are at 300 K, without spin–orbit coupling. The plasma frequency is Drude's, unscreened. All electrons are taken to have one mean free path λ, which isn't calculated. Correlations that make electrons heavier are left out.", "These are the figures of the magnetic order that is given, and can change much with that order.", "The remaining notes are on the crystal's structure and ground state.", "r²SCAN can give a metal moments that are too large, or that the real one lacks, and can choose the wrong order."], "values": {"plasma_frequency_eV": 5.01, "rms_fermi_velocity_1e5_m_per_s": 4.42, "resistivity_times_mean_free_path_1e-16_ohm_m2": 10.8, "lowest_plasma_frequency_eV": 4.86, "highest_plasma_frequency_eV": 5.09, "resistivity_times_mean_free_path_along_best_axis_1e-16_ohm_m2": 10.4, "resistivity_times_mean_free_path_along_worst_axis_1e-16_ohm_m2": 11.7, "spin_polarisation_of_current_percent": 32}, "structure": {"cell": {"a": 8.276, "c": 3.88}, "sites": [["Fe", "2a", 0, 0, 0], ["Pd", "4f", 0.3341, 0.3341, 0], ["Pd", "8i", 0.0018, 0.6705, 0], ["Pt", "4g", 0.34, 0.66, 0]], "relaxed_in": "r²SCAN", "starting_structure": "a guess, made by putting other elements into another crystal's structure, and relaxing or resizing it with learned potentials"}, "ground_state": {"method": "r²SCAN", "program": "dft", "energy_above_hull_meV_per_atom": 0, "magnetic_order": "ferromagnetic"}, "notes_on_the_results": {"notes": ["The plasma frequency is 5.09 eV in the ab plane and 4.86 along c, with a root mean square of 5.01.", "The resistivity times λ is 10.4 × 10⁻¹⁶ Ω m² in the ab plane and 11.7 along c, with a harmonic mean of 10.8.", "The mean plasma frequency is 4.07 eV for the majority spin and 2.93 eV for the minority spin, which add in squares. In these sums the two spins have 0.20 and 0.52 states per eV and atom, with root-mean-square velocities of 6.77 and 3.05 × 10⁵ m/s. With one relaxation time, the current's spin polarisation is 32%, in favour of the majority spin."]}, "run_times": {"this_property": ["r²SCAN single point with band energies, 20 runs (18 atoms, 350 k-points, spin-polarised): from 23 s (bands at 42 k-points) to 3.4 min (bands at 221 k-points) on 16 vCPUs, summing to 29 min.", "BoltzTraP2, band interpolation and Boltzmann transport, 5 runs (18 atoms): from 18 s (29 bands, 42 irreducible k-points) to 61 s (30 bands, 1,326 irreducible k-points) on 4 vCPUs (AMD EPYC), summing to 2.9 min.", "Together these used 7.8 vCPU-hours."]}}